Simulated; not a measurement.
{"material": "I4₁/amd TbPO₄(110) on R-3 CaSnF₆(11-20)", "family": "junctions of semiconductors and insulators", "design": {"substrate": "CaSnF6", "film": "TbPO4", "fit": 1}, "method": "One abrupt interface between two stoichiometric slabs in vacuum, at 0 K, with the film strained to the substrate. Indices are on the axes of each space group's standard setting. Each crystal was relaxed beforehand in r²SCAN+rVV10 in VASP. The learned potential PET-MAD ranked its faces and endings, and with D3 chose the arrangement, and but for magnetic metals and some other magnets set the film's thinning and inner displacements and each slab's far face, which DFT holds as they are. r²SCAN+rVV10 in our DFT code (PAW, 480 eV, dipole correction) relaxed up to 6 Å on each side of the interface, and the same atoms of each slab alone, for up to three pairs of endings. The values are those of the pair with the highest work of separation less the cost of its two cuts, which is the potential's less what the bare slabs gain in DFT. Band edges are those of the unstrained bulk crystals in HSE06, plus any spin–orbit shift from r²SCAN in VASP, lined up by the atoms' potentials in each slab's middle, and followed to the interface along any field there.", "check_against_measurements": {"summary": "The valence offsets were compared with published measurements on 103 pairs, whatever face was measured, and the conduction offsets on 40, many of them derived from measured gaps. They were 0.91 and 0.93 eV off (root mean square). Half of the valence offsets were within 0.38 eV, but 19 missed by over 1 eV, and the worst by 3.9 eV. Sorted afterwards, those with a face that is said to be made neutral by a partly filled plane, or with a warning of a field, did no better than predicting no change, and those with a gap of over 6 eV were about 1.2 eV off. The work and the dipole are unchecked. About a fifth of the library was added after this comparison: most of its magnets, ordered alloys and semimetals, every crystal of over 24 atoms, and those with Pr, Nd or a noble gas.", "properties": {"valence offset": {"bar": "missed, with a mean error in a change of 0.92 eV, against a bar of 0.35 and 1.76 for predicting no change", "least_change_taken_as_resolved": "0.95 eV"}, "conduction offset": {"bar": "missed, with a mean error in a change of 0.70 eV, against a bar of 0.35 and 1.42 for predicting no change", "least_change_taken_as_resolved": "0.95 eV"}}}, "known_limit": "Where our DFT code holds a lanthanide's 4f shell in the core, it uses pslibrary's PAW files with an added f projector. That projector was set by agreement with VASP, so a repeat in VASP isn't wholly independent. Our DFT code often warns that a k-mesh, which is shifted off Γ, lacks the crystal's symmetry. For 107 bulk crystals with that warning, the HSE06 gaps were within 0.1 eV of VASP's. Its effect on the slabs is untested.", "warnings": ["The 4f electrons of Tb are held in the core, as for a trivalent atom, by pslibrary's PAW files with an added f projector that was set by agreement with VASP.", "Nothing tests how far the two crystals would react in time, or whether this interface could be grown. Other faces, endings or oxygen contents can give very different values."], "caution": "Some of these results are doubtful; see the notes after them.", "substrate": {"formula": "CaSnF6", "space_group": "R-3", "lattice_lengths_A": [5.176, 5.176, 15.222], "face": "(11-20)", "cells_in_the_ending": 1, "outer_planes_before_relaxing": "F, F₂ at 0.8 Å, CaSn at 1.6 Å, F₃ at 2.5 Å (the cut goes through a plane of F₃, and leaves it partly filled, with F)", "on_the_relaxed_bare_face": "each element's outermost atom lies at a depth of 0.0 Å for F, 1.8 Å for Sn and 1.9 Å for Ca", "hse06_gap_eV": 7.97, "r2scan_rvv10_gap_without_spin_orbit_coupling_eV": 6.47, "spin_orbit_coupling_included": true, "bare_ionisation_energy_eV": 11.3, "bare_electron_affinity_eV": 3.33}, "film": {"formula": "TbPO4", "space_group": "I4_1/amd", "lattice_lengths_A": [6.882, 6.882, 6.04], "face": "(110)", "cells_in_the_ending": 1, "outer_planes_before_relaxing": "O₂, TbP at 0.9 Å, O₂ at 1.7 Å, O₂ at 2.4 Å", "on_the_relaxed_bare_face": "each element's outermost atom lies at a depth of 0.0 Å for O, 0.8 Å for P and 1.0 Å for Tb", "note": "The lattice lengths are the unstrained crystal's, and the bare levels the strained film's.", "hse06_gap_eV": 7.91, "r2scan_rvv10_gap_without_spin_orbit_coupling_eV": 6.7, "spin_orbit_coupling_included": true, "bare_ionisation_energy_eV": 9.05, "bare_electron_affinity_eV": 1.14}, "fit": "3 cells of TbPO₄(110) on 2 of CaSnF₆(11-20), with [1-1-1] along [1-10-1], in 91.0 Å² and 256 atoms; the film is strained by +4.3% and −1.0% in the plane and −2.5% along its normal", "values": {"valence_offset_eV": 2.75, "conduction_offset_eV": 2.69, "work_of_separation_J_per_m2": 0.97, "shortest_distance_across_A": 2.02, "interface_dipole_eV": 0.51, "alignment": "staggered (type II), with the lower conduction edge in CaSnF₆ and the higher valence edge in TbPO₄"}, "standard_errors": {}, "definitions": {"valence_offset_eV": "The film's valence edge less the substrate's.", "conduction_offset_eV": "The film's conduction edge less the substrate's.", "work_of_separation_J_per_m2": "The energy to part the interface into two relaxed slabs, with the film still strained.", "shortest_distance_across_A": "The shortest distance between an atom of the substrate and one of the film.", "interface_dipole_eV": "How far joining raises the film's levels against the substrate's, from where a common vacuum level puts them."}, "search": ["the learned potential PET-MAD, with D3's dispersion, relaxed 32 placings, and has a work of separation of 0.97 J/m² for this one", "CaSnF₆ ends, before relaxing and in one cell of its face, in F, F₂ at 0.8 Å, CaSn at 1.6 Å, F₃ at 2.5 Å (the cut goes through a plane of F₃, and leaves it partly filled, with F)", "TbPO₄ ends, before relaxing and in one cell of its face, in O₂, TbP at 0.9 Å, O₂ at 1.7 Å, O₂ at 2.4 Å", "the potential has no spin, and was given Y in place of Tb"], "other_endings": [], "bonding": "shortest distance across 2.02 Å (O–Sn, the film's atom first); contacts within 1.17 times their covalent radii and 0.7 Å of both atoms' shortest: O–Sn 1.1 per nm² at 2.02 Å, Tb–F 5.5 per nm² at 2.17–2.65 Å, O–Ca 3.3 per nm² at 2.32–2.50 Å, P–Ca 1.1 per nm² at 2.95 Å", "structure": {"cell_A": [[5.889, 0.0, 0.0], [2.677, 15.45, 0.0], [0.0, 0.0, 50.4]], "symbols": "F F F Ca Sn F F F F F F Ca Sn F F F F F F Ca Sn F F F F F F Ca Sn F F F F F F Ca Sn F F F F F F Ca Sn F F F F F F Ca Sn F F F F F F Ca Sn F F F F F F Ca Sn F F F F F F Ca Sn F F F F F F Ca Sn F F F F F F Ca Sn F F F F F F Ca Sn F F F F F F Ca Sn F F F O O Tb P O O O O Tb P O O O O Tb P O O O O Tb P O O O O Tb P O O O O Tb P O O O O Tb P O O O O Tb P O O O O Tb P O O O O Tb P O O O O Tb P O O O O Tb P O O O O Tb P O O O O Tb P O O O O Tb P O O O O Tb P O O O O Tb P O O O O Tb P O O O O Tb P O O O O Tb P O O O O Tb P O O O O Tb P O O O O Tb P O O O O Tb P O O", "substrate_atoms": 112, "positions_from_the_learned_potential_A": [[5.75, 2.28, 6.53], [2.41, 3.15, 6.97], [6.74, 5.52, 6.96], [7.2, 7.9, 7.69], [0.74, 3.66, 7.75], [0.55, 1.98, 8.88], [4.88, 4.22, 8.46], [3.23, 7.22, 8.58], [1.68, 4.42, 9.33], [5.91, 7.12, 9.28], [3.31, 1.72, 9.46], [3.6, 3.78, 10.26], [4.26, 7.68, 10.23], [4.0, 5.88, 10.94], [1.27, 0.51, 11.13], [5.51, 3.27, 11.35], [3.99, 0.48, 11.8], [2.38, 3.27, 12.11], [6.86, 5.65, 12.12], [1.34, 7.73, 12.92], [0.67, 3.86, 12.92], [0.36, 2.08, 13.71], [4.85, 4.46, 13.72], [3.27, 7.14, 13.91], [1.68, 4.45, 14.51], [5.99, 7.13, 14.7], [3.25, 1.79, 14.71], [3.61, 3.86, 15.5], [4.28, 7.73, 15.5], [3.98, 5.94, 16.3], [1.24, 0.6, 16.3], [5.55, 3.27, 16.5], [3.95, 0.59, 17.1], [2.38, 3.27, 17.29], [6.86, 5.65, 17.3], [1.34, 7.73, 18.09], [0.67, 3.86, 18.09], [6.24, 2.06, 18.87], [4.89, 4.39, 19.02], [3.23, 7.06, 18.98], [1.73, 4.38, 19.69], [5.92, 7.23, 19.8], [2.96, 1.79, 20.43], [3.63, 3.91, 20.86], [4.17, 7.79, 20.52], [4.05, 6.03, 21.35], [1.27, 0.1, 22.09], [5.49, 3.76, 22.31], [4.04, 0.44, 22.47], [2.38, 3.79, 22.78], [1.48, 6.14, 21.9], [8.31, 15.02, 23.73], [0.87, 4.92, 23.31], [0.68, 3.93, 24.98], [5.44, 6.34, 23.51], [1.85, 6.38, 24.51], [7.09, 10.01, 6.53], [3.75, 10.87, 6.97], [8.08, 13.25, 6.96], [5.86, 0.17, 7.69], [2.07, 11.39, 7.75], [1.88, 9.71, 8.88], [6.22, 11.95, 8.46], [4.57, 14.95, 8.58], [3.02, 12.15, 9.33], [7.24, 14.85, 9.28], [4.65, 9.45, 9.46], [4.94, 11.51, 10.26], [5.6, 15.41, 10.23], [5.34, 13.6, 10.94], [2.61, 8.23, 11.13], [6.85, 10.99, 11.35], [5.33, 8.21, 11.8], [3.71, 10.99, 12.11], [8.2, 13.37, 12.12], [2.68, 15.45, 12.92], [2.01, 11.59, 12.92], [1.7, 9.8, 13.71], [6.19, 12.18, 13.72], [4.61, 14.86, 13.91], [3.02, 12.18, 14.51], [7.33, 14.86, 14.7], [4.59, 9.51, 14.71], [4.95, 11.59, 15.5], [5.62, 15.45, 15.5], [5.32, 13.67, 16.3], [2.58, 8.32, 16.3], [6.89, 11.0, 16.5], [5.29, 8.31, 17.1], [3.71, 10.99, 17.29], [8.2, 13.37, 17.3], [2.68, 15.45, 18.09], [2.01, 11.59, 18.09], [7.47, 9.85, 18.92], [6.24, 12.24, 18.94], [4.42, 14.89, 19.4], [3.08, 12.09, 19.7], [7.21, 15.03, 19.89], [4.45, 9.53, 19.63], [5.07, 11.42, 20.64], [5.56, 15.35, 20.95], [5.57, 13.44, 21.53], [2.51, 8.46, 21.36], [6.99, 10.49, 22.7], [5.16, 8.65, 22.01], [3.85, 10.87, 22.36], [2.38, 12.92, 23.07], [6.94, 8.13, 23.13], [2.6, 11.13, 23.84], [2.94, 9.18, 24.32], [6.5, 14.17, 24.87], [4.18, 11.62, 24.91], [3.95, 11.6, 43.87], [3.81, 9.0, 43.87], [2.36, 12.88, 42.84], [3.88, 10.3, 43.07], [2.61, 10.6, 42.17], [5.15, 10.01, 42.17], [6.54, 12.51, 41.42], [7.11, 8.1, 41.43], [6.82, 10.31, 40.61], [5.31, 12.88, 40.58], [5.06, 11.62, 39.73], [2.7, 8.99, 39.73], [5.65, 8.98, 39.09], [2.1, 11.63, 39.09], [3.88, 10.31, 38.24], [2.36, 12.88, 38.23], [4.18, 8.14, 37.38], [3.58, 12.48, 37.38], [2.15, 9.9, 36.72], [5.61, 10.71, 36.72], [5.31, 12.88, 35.86], [6.82, 10.31, 35.87], [6.55, 9.04, 35.02], [7.1, 11.57, 35.02], [4.15, 11.57, 34.32], [3.61, 9.04, 34.33], [2.36, 12.88, 33.49], [3.88, 10.31, 33.48], [2.66, 10.71, 32.63], [5.09, 9.9, 32.63], [6.52, 12.48, 31.97], [7.13, 8.14, 31.97], [6.82, 10.31, 31.12], [5.31, 12.88, 31.12], [5.04, 11.62, 30.28], [2.72, 8.99, 30.28], [5.68, 9.04, 29.57], [2.1, 11.6, 29.55], [3.89, 10.32, 28.71], [2.38, 12.88, 28.72], [4.17, 8.15, 27.93], [3.62, 12.51, 27.9], [2.18, 9.83, 27.16], [5.64, 10.72, 27.12], [5.39, 12.98, 26.27], [6.82, 10.15, 26.32], [6.53, 8.91, 25.49], [7.17, 11.38, 25.36], [6.98, 6.45, 43.87], [0.95, 3.85, 43.87], [5.4, 7.73, 42.84], [1.02, 5.15, 43.07], [5.64, 5.45, 42.17], [2.29, 4.86, 42.17], [3.69, 7.36, 41.42], [4.25, 2.95, 41.43], [3.97, 5.16, 40.61], [2.45, 7.73, 40.58], [2.21, 6.47, 39.73], [5.73, 3.84, 39.73], [2.8, 3.83, 39.09], [5.14, 6.48, 39.09], [1.03, 5.16, 38.24], [5.39, 7.73, 38.23], [1.33, 2.99, 37.38], [6.61, 7.32, 37.38], [5.18, 4.75, 36.72], [2.75, 5.56, 36.72], [2.45, 7.73, 35.86], [3.97, 5.16, 35.87], [3.69, 3.89, 35.02], [4.24, 6.42, 35.02], [1.3, 6.42, 34.32], [0.75, 3.89, 34.33], [5.4, 7.73, 33.49], [1.02, 5.16, 33.48], [5.7, 5.56, 32.63], [2.24, 4.75, 32.63], [3.67, 7.32, 31.97], [4.27, 2.99, 31.97], [3.97, 5.16, 31.12], [2.45, 7.73, 31.12], [2.19, 6.47, 30.28], [5.74, 3.84, 30.28], [2.78, 3.82, 29.66], [5.15, 6.52, 29.65], [1.03, 5.16, 28.78], [5.41, 7.75, 28.75], [1.33, 2.94, 27.93], [6.63, 7.34, 27.91], [5.16, 4.74, 27.45], [2.68, 5.48, 27.28], [2.51, 7.62, 26.38], [3.99, 5.14, 26.47], [3.84, 3.89, 25.61], [4.28, 6.44, 25.78], [4.13, 1.3, 43.87], [6.66, 14.15, 43.87], [2.54, 2.58, 42.84], [4.06, 0.0, 43.07], [2.79, 0.3, 42.17], [8.0, 15.16, 42.17], [0.83, 2.21, 41.42], [4.07, 13.25, 41.43], [1.11, 0.0, 40.61], [5.49, 2.58, 40.58], [5.24, 1.32, 39.73], [5.55, 14.14, 39.73], [2.62, 14.13, 39.09], [2.28, 1.33, 39.09], [4.06, 0.01, 38.24], [2.54, 2.58, 38.23], [7.04, 13.29, 37.38], [3.76, 2.17, 37.38], [5.01, 15.05, 36.72], [5.79, 0.41, 36.72], [5.49, 2.58, 35.86], [1.11, 0.01, 35.87], [3.52, 14.19, 35.02], [1.39, 1.27, 35.02], [4.33, 1.27, 34.32], [6.46, 14.19, 34.33], [2.54, 2.58, 33.49], [4.06, 0.01, 33.48], [2.84, 0.41, 32.63], [7.95, 15.05, 32.63], [0.81, 2.17, 31.97], [4.09, 13.29, 31.97], [1.11, 0.01, 31.12], [5.48, 2.58, 31.12], [5.22, 1.32, 30.28], [5.56, 14.13, 30.27], [2.6, 14.11, 29.62], [2.28, 1.31, 29.64], [6.71, 15.45, 28.76], [2.55, 2.57, 28.79], [7.04, 13.27, 27.86], [3.78, 2.18, 27.96], [5.02, 15.22, 27.13], [5.75, 0.39, 27.34], [5.49, 2.65, 26.52], [3.69, 15.45, 26.38], [3.47, 14.13, 25.62], [0.91, 1.13, 25.33]], "relaxed_positions_A": [[5.75, 2.28, 6.53], [2.41, 3.15, 6.97], [6.74, 5.52, 6.96], [7.2, 7.9, 7.69], [0.74, 3.66, 7.75], [0.55, 1.98, 8.88], [4.88, 4.22, 8.46], [3.23, 7.22, 8.58], [1.68, 4.42, 9.33], [5.91, 7.12, 9.28], [3.31, 1.72, 9.46], [3.6, 3.78, 10.26], [4.26, 7.68, 10.23], [4.0, 5.88, 10.94], [1.27, 0.51, 11.13], [5.51, 3.27, 11.35], [3.99, 0.48, 11.8], [2.38, 3.27, 12.11], [6.86, 5.65, 12.12], [1.34, 7.73, 12.92], [0.67, 3.86, 12.92], [0.36, 2.08, 13.71], [4.85, 4.46, 13.72], [3.27, 7.14, 13.91], [1.68, 4.45, 14.51], [5.99, 7.13, 14.7], [3.25, 1.79, 14.71], [3.61, 3.86, 15.5], [4.28, 7.73, 15.5], [3.98, 5.94, 16.3], [1.24, 0.6, 16.3], [5.55, 3.27, 16.5], [3.95, 0.59, 17.1], [2.38, 3.27, 17.29], [6.86, 5.65, 17.3], [1.34, 7.73, 18.09], [0.67, 3.86, 18.09], [6.25, 2.06, 18.86], [4.89, 4.38, 19.01], [3.24, 7.09, 18.95], [1.73, 4.37, 19.67], [5.9, 7.23, 19.76], [2.96, 1.8, 20.4], [3.63, 3.92, 20.88], [4.18, 7.81, 20.51], [4.05, 6.05, 21.31], [1.27, 0.13, 22.05], [5.5, 3.81, 22.27], [4.03, 0.42, 22.44], [2.37, 3.82, 22.76], [1.48, 6.16, 21.88], [8.32, 15.02, 23.72], [0.86, 4.96, 23.29], [0.68, 3.93, 24.94], [5.43, 6.38, 23.46], [1.84, 6.4, 24.49], [7.09, 10.01, 6.53], [3.75, 10.87, 6.97], [8.08, 13.25, 6.96], [5.86, 0.17, 7.69], [2.07, 11.39, 7.75], [1.88, 9.71, 8.88], [6.22, 11.95, 8.46], [4.57, 14.95, 8.58], [3.02, 12.15, 9.33], [7.24, 14.85, 9.28], [4.65, 9.45, 9.46], [4.94, 11.51, 10.26], [5.6, 15.41, 10.23], [5.34, 13.6, 10.94], [2.61, 8.23, 11.13], [6.85, 10.99, 11.35], [5.33, 8.21, 11.8], [3.71, 10.99, 12.11], [8.2, 13.37, 12.12], [2.68, 15.45, 12.92], [2.01, 11.59, 12.92], [1.7, 9.8, 13.71], [6.19, 12.18, 13.72], [4.61, 14.86, 13.91], [3.02, 12.18, 14.51], [7.33, 14.86, 14.7], [4.59, 9.51, 14.71], [4.95, 11.59, 15.5], [5.62, 15.45, 15.5], [5.32, 13.67, 16.3], [2.58, 8.32, 16.3], [6.89, 11.0, 16.5], [5.29, 8.31, 17.1], [3.71, 10.99, 17.29], [8.2, 13.37, 17.3], [2.68, 15.45, 18.09], [2.01, 11.59, 18.09], [7.47, 9.84, 18.91], [6.24, 12.23, 18.93], [4.45, 14.91, 19.37], [3.07, 12.09, 19.69], [7.19, 15.02, 19.86], [4.43, 9.55, 19.59], [5.08, 11.41, 20.66], [5.56, 15.36, 20.93], [5.56, 13.45, 21.48], [2.53, 8.47, 21.35], [7.0, 10.5, 22.7], [5.21, 8.71, 21.92], [3.84, 10.87, 22.35], [2.41, 12.93, 23.06], [6.94, 8.16, 23.15], [2.61, 11.14, 23.84], [2.96, 9.19, 24.29], [6.51, 14.18, 24.84], [4.23, 11.61, 24.88], [3.97, 11.6, 43.88], [3.83, 9.0, 43.88], [2.38, 12.88, 42.85], [3.9, 10.3, 43.08], [2.63, 10.6, 42.18], [5.17, 10.01, 42.18], [6.56, 12.51, 41.43], [7.13, 8.1, 41.44], [6.84, 10.31, 40.62], [5.33, 12.88, 40.59], [5.08, 11.62, 39.74], [2.71, 8.99, 39.74], [5.67, 8.98, 39.1], [2.12, 11.63, 39.1], [3.9, 10.31, 38.25], [2.38, 12.88, 38.24], [4.2, 8.14, 37.39], [3.6, 12.48, 37.39], [2.17, 9.9, 36.73], [5.63, 10.71, 36.73], [5.33, 12.88, 35.87], [6.84, 10.31, 35.88], [6.57, 9.04, 35.03], [7.11, 11.57, 35.03], [4.17, 11.57, 34.33], [3.62, 9.04, 34.34], [2.38, 12.88, 33.5], [3.9, 10.31, 33.49], [2.68, 10.71, 32.64], [5.11, 9.9, 32.64], [6.54, 12.48, 31.98], [7.14, 8.14, 31.98], [6.84, 10.31, 31.13], [5.33, 12.88, 31.13], [5.06, 11.63, 30.28], [2.74, 8.99, 30.27], [5.71, 9.03, 29.56], [2.12, 11.61, 29.55], [3.91, 10.32, 28.73], [2.4, 12.88, 28.72], [4.19, 8.15, 27.91], [3.64, 12.51, 27.88], [2.2, 9.85, 27.14], [5.66, 10.72, 27.11], [5.41, 12.99, 26.27], [6.83, 10.17, 26.31], [6.55, 8.94, 25.46], [7.19, 11.41, 25.36], [7.0, 6.45, 43.88], [0.97, 3.85, 43.88], [5.41, 7.73, 42.85], [1.04, 5.15, 43.08], [5.66, 5.45, 42.18], [2.31, 4.86, 42.18], [3.7, 7.36, 41.43], [4.27, 2.95, 41.44], [3.99, 5.16, 40.62], [2.47, 7.73, 40.59], [2.22, 6.47, 39.74], [5.75, 3.84, 39.74], [2.81, 3.83, 39.1], [5.16, 6.48, 39.1], [1.04, 5.16, 38.25], [5.41, 7.73, 38.24], [1.34, 2.99, 37.39], [6.63, 7.32, 37.39], [5.2, 4.75, 36.73], [2.77, 5.56, 36.73], [2.47, 7.73, 35.87], [3.99, 5.16, 35.88], [3.71, 3.89, 35.03], [4.26, 6.42, 35.03], [1.32, 6.42, 34.33], [0.77, 3.89, 34.34], [5.42, 7.73, 33.5], [1.04, 5.16, 33.49], [5.72, 5.56, 32.64], [2.26, 4.75, 32.64], [3.69, 7.32, 31.98], [4.29, 2.99, 31.98], [3.99, 5.16, 31.13], [2.47, 7.73, 31.13], [2.21, 6.48, 30.28], [5.77, 3.83, 30.28], [2.8, 3.82, 29.64], [5.17, 6.52, 29.63], [1.04, 5.16, 28.78], [5.43, 7.75, 28.74], [1.34, 2.95, 27.91], [6.65, 7.34, 27.89], [5.18, 4.74, 27.4], [2.7, 5.48, 27.24], [2.53, 7.63, 26.38], [4.01, 5.14, 26.44], [3.85, 3.89, 25.57], [4.3, 6.44, 25.73], [4.15, 1.3, 43.88], [6.68, 14.15, 43.88], [2.56, 2.58, 42.85], [4.08, 0.0, 43.08], [2.81, 0.3, 42.18], [8.02, 15.16, 42.18], [0.85, 2.21, 41.43], [4.09, 13.25, 41.44], [1.13, 0.0, 40.62], [5.5, 2.58, 40.59], [5.26, 1.32, 39.74], [5.57, 14.14, 39.74], [2.64, 14.13, 39.1], [2.3, 1.33, 39.1], [4.08, 0.01, 38.25], [2.56, 2.58, 38.24], [7.05, 13.29, 37.39], [3.78, 2.17, 37.39], [5.02, 15.05, 36.73], [5.81, 0.41, 36.73], [5.5, 2.58, 35.87], [1.13, 0.01, 35.88], [3.54, 14.19, 35.03], [1.4, 1.27, 35.03], [4.35, 1.27, 34.33], [6.48, 14.19, 34.34], [2.56, 2.58, 33.5], [4.07, 0.01, 33.49], [2.86, 0.41, 32.64], [7.97, 15.05, 32.64], [0.83, 2.17, 31.98], [4.11, 13.29, 31.98], [1.13, 0.01, 31.13], [5.5, 2.58, 31.13], [5.23, 1.32, 30.28], [5.58, 14.13, 30.27], [2.63, 14.12, 29.61], [2.29, 1.31, 29.62], [6.73, 15.45, 28.77], [2.56, 2.57, 28.78], [7.07, 13.28, 27.85], [3.78, 2.18, 27.94], [5.03, 15.21, 27.11], [5.76, 0.39, 27.31], [5.5, 2.64, 26.5], [3.7, 15.44, 26.35], [3.49, 14.12, 25.58], [0.94, 1.12, 25.29]], "largest_force_eV_per_A": 0.06}, "notes_on_the_results": {"warnings": ["CaSnF₆'s bare levels, and so the dipole, are those of its partly filled plane, and may be far from a real surface's. So may the line-up, where the crystals hardly bond.", "The joined cell has rearranged, moving an atom of F in CaSnF₆ by 2.2 Å, and another search could end elsewhere.", "The crystals have begun to react or mix, and the values include that. These atoms have lost at least half of their shortest bonds to their own crystal, and are bonded to the other: 1 F of CaSnF₆ (from Ca to Tb) and 1 F of CaSnF₆ (from Sn to Tb)."]}, "run_times": ["structure search with the learned potential PET-MAD and D3 (256 atoms): 1,348 s on 16 vCPUs (AMD EPYC).", "r²SCAN+rVV10 potentials and edges of a bulk crystal in our DFT code, 2 runs (8 to 12 atoms): 5 to 6 s each on 16 vCPUs (AMD EPYC).", "HSE06 band edges of a bulk crystal in our DFT code (8 atoms): 7 s on 16 vCPUs (AMD EPYC).", "HSE06 band edges of a bulk crystal in our DFT code (12 atoms): 36 s on 16 vCPUs (AMD EPYC).", "r²SCAN+rVV10 relaxation of a slab in our DFT code, 3 runs (112 to 256 atoms): 190 to 3,754 s each on 16 vCPUs (AMD EPYC, Intel Xeon).", "r²SCAN+rVV10 single point of a slab in our DFT code, 3 runs (112 to 256 atoms): 49 to 488 s each on 16 vCPUs (AMD EPYC, Intel Xeon)."]}